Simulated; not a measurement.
{"reaction": "NiCl2 + SiCl3 → NiCl + SiCl4", "what": "Abstraction in the gas: SiCl3 takes Cl from Ni.", "about": "One reaction of two uncharged molecules in the gas. The first is a precursor for atomic layer or chemical vapour deposition, a fragment of one or the product of its earlier exchanges, and the other a co-reactant, etchant, by-product or radical that it may meet. Such reactions run where doses overlap, and are only analogues of those on a surface. The reaction was listed by rule, so the same pair may react faster in another way, and its molecules may never have been made. Each is taken as a monomer, though some, such as BH3 and many of Al's, dimerise. Formulas show which atoms are joined, and no multiple bonds.", "method": {"program": "PySCF 2.15.1, in Gaussian basis sets with density fitting. Elements beyond Kr have scalar-relativistic core potentials, and lighter ones no relativity.", "search": "The learned potential OrbMol-v2 searched each molecule's shapes, conformers and spins. It sought the path from random guesses with the bonds half made, and by drawing the free molecules together, and followed each saddle down on both sides. Isomers of one complex are taken to interconvert freely.", "structures": "The lowest few forms of each molecule and the lowest path's saddles were relaxed in ωB97X-D3(BJ), in def2-TZVP with def2-SVP on C and H. So were that path's intermediates, and the reactants' complex and the deepest one where the potential binds them by over 34 kJ/mol, in one whole spin. That functional also gave the harmonic vibrations (by finite differences), the dipoles, the Mayer bond orders and the Hirshfeld charges, whose free atoms are spherical, spin-restricted Hartree–Fock ones.", "energies": "Single points on those structures in def2-TZVPD, with no counterpoise correction. ωB97M-V is the main method, and each molecule has the spin that is lowest in it. Open shells are unrestricted, and so is a singlet saddle, pair's complex or molecule with a partly filled d shell, where ωB97X-D3(BJ) finds that lower. Those states were tested for stability only in that functional, from which the others start. The d⁰ molecules of Cr, Ru and Os were tested too, unless a doubt says otherwise, but are taken as open shells only where all four functionals prefer that by 8 kJ/mol or more, since exact exchange favours it. Other singlet molecules are restricted and untested. r²SCAN has no exact exchange, and usually puts barriers too low. Spin–orbit coupling is left out, but for the levels of free O, OH and halogen atoms, which are from separate first-order PBE0 runs in our DFT code.", "CCSD(T)": "On restricted Hartree–Fock orbitals with a frozen core, in def2-TZVPP, plus MP2's change on going to def2-QZVPP. It isn't extrapolated to a complete basis. Transition metals' outer s and p shells, and the d shells of Ga to Br and In to I, are correlated in these valence bases with no counterpoise correction, which overbinds their saddles and complexes (by up to 26 kJ/mol, or 39%, in a few tests in MP2).", "thermal_terms": "Ideal gases at 1 bar, of rigid rotors with unscaled harmonic vibrations, each in one conformer. The entropy of modes under about 100 cm⁻¹ is damped by Grimme's formula. All the methods share these terms.", "rates": "Transition-state theory from the free reactants over each saddle, with Eckart's tunnelling. That is in series with their meeting, as hard spheres 5 Å across, and with the products' parting, by detailed balance with such a meeting (or for a single product, with its falling apart at kT/h). They're forward rates, in the limit of high pressure, with any complex in a steady state. An error of 10 kJ/mol changes one eightfold at 300 °C. The shared entropies' error can be tenfold too, and isn't in the spread."}, "known_errors": ["Against measurements on small molecules, ωB97M-V missed three of our five marks. Its reaction enthalpies are off by 7 kJ/mol on average (8%) in 27 cases with no transition metal, which passed, and by 20 (24%) in 14 with one, which missed. Its 16 rates of abstraction are off threefold on average, which passed. Its 12 other rates are off twentyfold, and their changes between like cases by 106%, which missed. The worst are its only two of transition metals: Ti(NMe2)4 with NH3 is ten million times too slow, for no known reason, and Fe(CO)4 with H2, which changes spin, 20,000 times too fast. Its 20 activation energies are off by 7 kJ/mol (42%), which missed. In that order CCSD(T), which lacks that Ti case, is off by 6%, 16%, elevenfold, eightfold and 21%. Four more cases have no calculated rate. Nearly all the rates are of silanes and germanes, and none is of Mo, W, Ru, Rh or Ir, nor of an exchange between centres, a silylation, an addition to an oxo or a transfer of O.", "In 47 random cases with a rate, most of them small, a separate search from other random starts gave one over ten times higher in 1 (2%), by 300,000 times, and over ten times lower in 2.", "DFT refines only the potential's lowest saddle for a stage, unless that fails. "], "molecules": {"NiCl2": {"spin": "triplet", "reacting_bonds": ["Ni–Cl 2.07 Å, order 1.15"], "charges_e": ["Ni +0.41"], "dipole_D": 0.01, "symmetry_number": 2}, "SiCl3": {"spin": "doublet", "dipole_D": 0.59, "symmetry_number": 3}, "NiCl": {"spin": "doublet", "charges_e": ["Ni +0.33"], "dipole_D": 5.6, "symmetry_number": 1}, "SiCl4": {"spin": "singlet", "reacting_bonds": ["Si–Cl 2.02 Å, order 1.25"], "charges_e": ["Si +0.34"], "dipole_D": 0.01, "symmetry_number": 12}}, "reaction_enthalpy_at_298_K_kJ_mol": {"ωB97M-V": -117.2, "PW6B95-D3(BJ)": -98.7, "PBE0-D3(BJ)": -86.4, "r²SCAN-D4": -41.7, "CCSD(T)": -95.7, "range": "75.5 kJ/mol, 86% of their mean size", "signs": "agree"}, "of_which_zero_point_kJ_mol": 2.2, "reaction_entropy_at_298_K_J_mol_K": -30.3, "ωB97M-V_reaction_free_energy_at_1_bar_kJ_mol": {"100 °C": -106.3, "200 °C": -103.9, "300 °C": -101.6, "400 °C": -99.3}, "paths": [{"whole_spin": "doublet", "tries": 88, "path": "The lowest found. A lower one may exist.", "stages": [{"no_barrier": "On the potential the free reactants can fall together into the products' complex with no barrier. ωB97X-D3(BJ) single points at 19 places on that approach, from +0 to -226 kJ/mol over those molecules in their lowest spins, show none over 4 kJ/mol, though one between two of them wouldn't show, and that functional and basis tend to bind more than ωB97M-V does."}], "lowest_complexes_found": [{"what": "the products' complex", "enthalpy_over_the_free_reactants_at_298_K_kJ_mol": {"ωB97M-V": -191.7, "PW6B95-D3(BJ)": -186.8, "PBE0-D3(BJ)": -173.5, "r²SCAN-D4": -158.0, "range": "33.7 kJ/mol, 19% of their mean size", "signs": "agree"}, "entropy_at_298_K_J_mol_K": -151.0, "parting": ["Ni–Cl 2.35 Å, order 0.36"], "forming": ["Si–Cl 2.06 Å, order 1.06"], "other_bonds_between_the_two": ["Ni–Cl 2.40 Å, order 0.32", "Ni–Si 2.51 Å, order 0.27"], "charge_on_the_first_reactants_atoms_e": -0.29, "spin_on_them": 1.0}]}], "rates": {"no_saddle": "The methods enter only by the reaction's free energy, so their agreement says nothing of the rate's error.", "°C": [100, 200, 300, 400], "log10_rate_constant_cm3_per_molecule_and_s": {"hard spheres": [-9.6, -9.5, -9.5, -9.4]}, "ωB97M-V_log10_chance_per_collision": [0.0, 0.0, 0.0, 0.0], "ωB97M-V_limited_at_300_°C_by": "the reactants' meeting, so this is only a ceiling, and the need to line up can make the real rate far lower"}, "run_times": ["search over shapes, conformers and spins, with the learned potential OrbMol-v2, 4 runs (2 to 5 atoms): 10 to 13 s each on 4 vCPUs (AMD EPYC, Intel Xeon).", "ωB97X-D3(BJ) relaxations and vibrations, and single points in four functionals, in PySCF, 2 runs (2 to 3 atoms): 50 to 596 s each on 16 vCPUs (AMD EPYC).", "ωB97X-D3(BJ) relaxations and vibrations, and single points in four functionals, in PySCF (4 atoms): 217 s on 4 vCPUs (AMD EPYC).", "ωB97X-D3(BJ) relaxations and vibrations, and single points in four functionals, in PySCF (5 atoms): 105 s on 8 vCPUs (AMD EPYC).", "search for a reaction's path, with the learned potential OrbMol-v2 (7 atoms): 143 s on 16 vCPUs (AMD EPYC).", "ωB97X-D3(BJ) single points along a path, in PySCF (7 atoms): 2,772 s on 8 vCPUs (Intel Xeon).", "ωB97X-D3(BJ) relaxation of a complex, its vibrations, and single points in four functionals, in PySCF, 2 runs (7 atoms): 1,302 to 4,270 s each on 8 vCPUs (Intel Xeon).", "CCSD(T) in a triple-zeta basis, and MP2 in that and a quadruple-zeta one, in PySCF, 3 runs (3 to 5 atoms): 164 to 410 s each on 8 vCPUs (AMD EPYC).", "CCSD(T) in a triple-zeta basis, and MP2 in that and a quadruple-zeta one, in PySCF (2 atoms): 220 s on 4 vCPUs (AMD EPYC)."]}